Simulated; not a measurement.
{"material": "P6₃/mmc LiO(11-20) on F-43m TiPtSn(110)", "family": "junctions of semiconductors and insulators", "design": {"substrate": "TiPtSn", "film": "LiO", "fit": 1}, "method": "One abrupt interface between two stoichiometric slabs in vacuum, at 0 K, with the film strained to the substrate. Indices are on the axes of each space group's standard setting. Each crystal was relaxed beforehand in r²SCAN+rVV10 in VASP. The learned potential PET-MAD ranked its faces and endings, and with D3 chose the arrangement, and but for magnetic metals and some other magnets set the film's thinning and inner displacements and each slab's far face, which DFT holds as they are. r²SCAN+rVV10 in our DFT code (PAW, 480 eV, dipole correction) relaxed up to 6 Å on each side of the interface, and the same atoms of each slab alone, for up to three pairs of endings. The values are those of the pair with the highest work of separation less the cost of its two cuts, which is the potential's less what the bare slabs gain in DFT. Band edges are those of the unstrained bulk crystals in HSE06, plus any spin–orbit shift from r²SCAN in VASP, lined up by the atoms' potentials in each slab's middle, and followed to the interface along any field there.", "check_against_measurements": {"summary": "The valence offsets were compared with published measurements on 103 pairs, whatever face was measured, and the conduction offsets on 40, many of them derived from measured gaps. They were 0.91 and 0.93 eV off (root mean square). Half of the valence offsets were within 0.38 eV, but 19 missed by over 1 eV, and the worst by 3.9 eV. Sorted afterwards, those with a face that is said to be made neutral by a partly filled plane, or with a warning of a field, did no better than predicting no change, and those with a gap of over 6 eV were about 1.2 eV off. The work and the dipole are unchecked. About a fifth of the library was added after this comparison: most of its magnets, ordered alloys and semimetals, every crystal of over 24 atoms, and those with Pr, Nd or a noble gas.", "properties": {"valence offset": {"bar": "missed, with a mean error in a change of 0.92 eV, against a bar of 0.35 and 1.76 for predicting no change", "least_change_taken_as_resolved": "0.95 eV"}, "conduction offset": {"bar": "missed, with a mean error in a change of 0.70 eV, against a bar of 0.35 and 1.42 for predicting no change", "least_change_taken_as_resolved": "0.95 eV"}}}, "known_limit": "Our DFT code often warns that a k-mesh, which is shifted off Γ, lacks the crystal's symmetry. For 107 bulk crystals with that warning, the HSE06 gaps were within 0.1 eV of VASP's. Its effect on the slabs is untested.", "warnings": ["Nothing tests how far the two crystals would react in time, or whether this interface could be grown. Other faces, endings or oxygen contents can give very different values."], "caution": "Some of these results are doubtful; see the notes after them.", "substrate": {"formula": "TiPtSn", "space_group": "F-43m", "lattice_lengths_A": [6.178, 6.178, 6.178], "face": "(110)", "cells_in_the_ending": 1, "outer_planes_before_relaxing": "TiPtSn, TiPtSn at 2.2 Å", "on_the_relaxed_bare_face": "each element's outermost atom lies at a depth of 0.0 Å for Sn, 0.4 Å for Ti and 0.4 Å for Pt", "hse06_gap_eV": 1.21, "r2scan_rvv10_gap_without_spin_orbit_coupling_eV": 0.99, "spin_orbit_coupling_included": true, "bare_ionisation_energy_eV": 4.86, "bare_electron_affinity_eV": 3.66}, "film": {"formula": "LiO", "space_group": "P6_3/mmc", "lattice_lengths_A": [3.1, 3.1, 7.562], "face": "(11-20)", "cells_in_the_ending": 1, "outer_planes_before_relaxing": "Li₄O₄, Li₄O₄ at 1.6 Å", "on_the_relaxed_bare_face": "each element's outermost atom lies at a depth of 0.0 Å for Li and 0.1 Å for O", "note": "The lattice lengths are the unstrained crystal's, and the bare levels the strained film's.", "hse06_gap_eV": 4.36, "r2scan_rvv10_gap_without_spin_orbit_coupling_eV": 2.72, "spin_orbit_coupling_included": false, "bare_ionisation_energy_eV": 6.07, "bare_electron_affinity_eV": 1.71}, "fit": "2 cells of LiO(11-20) on 3 of TiPtSn(110), with [0001] along [1-1-2], in 81.0 Å² and 275 atoms; the film is strained by +0.1% and −0.4% in the plane and +0.2% along its normal", "values": {"valence_offset_eV": -2.21, "conduction_offset_eV": 0.95, "work_of_separation_J_per_m2": 4.87, "shortest_distance_across_A": 1.76, "interface_dipole_eV": -1.0, "alignment": "straddling (type I), with the lower conduction edge in TiPtSn and the higher valence edge in TiPtSn"}, "standard_errors": {}, "definitions": {"valence_offset_eV": "The film's valence edge less the substrate's.", "conduction_offset_eV": "The film's conduction edge less the substrate's.", "work_of_separation_J_per_m2": "The energy to part the interface into two relaxed slabs, with the film still strained.", "shortest_distance_across_A": "The shortest distance between an atom of the substrate and one of the film.", "interface_dipole_eV": "How far joining raises the film's levels against the substrate's, from where a common vacuum level puts them."}, "search": ["the learned potential PET-MAD, with D3's dispersion, relaxed 32 placings, and has a work of separation of 5.09 J/m² for this one", "TiPtSn ends, before relaxing and in one cell of its face, in TiPtSn, TiPtSn at 2.2 Å", "LiO ends, before relaxing and in one cell of its face, in Li₄O₄, Li₄O₄ at 1.6 Å"], "other_endings": [], "bonding": "shortest distance across 1.76 Å (O–Ti, the film's atom first); contacts within 1.17 times their covalent radii and 0.7 Å of both atoms' shortest: O–Ti 9.9 per nm² at 1.76–1.98 Å, O–Sn 4.9 per nm² at 2.11–2.30 Å, O–Pt 1.2 per nm² at 2.14 Å, Li–Pt 2.5 per nm² at 2.58–2.77 Å", "structure": {"cell_A": [[4.369, 6.178, 0.0], [-8.738, 6.178, 0.0], [0.0, 0.0, 53.76]], "symbols": "Ti Pt Sn Ti Pt Sn Ti Pt Sn Ti Pt Sn Ti Pt Sn Ti Pt Sn Ti Pt Sn Ti Pt Sn Ti Pt Sn Ti Pt Sn Ti Pt Sn Ti Pt Sn Ti Pt Sn Ti Pt Sn Ti Pt Sn Ti Pt Sn Ti Pt Sn Ti Pt Sn Ti Pt Sn Ti Pt Sn Ti Pt Sn Ti Pt Sn Ti Pt Sn Ti Pt Sn Ti Pt Sn Ti Pt Sn Ti Pt Sn Ti Pt Sn Ti Pt Sn Ti Pt Sn Ti Pt Sn Ti Pt Sn Ti Pt Sn Li Li Li Li O O O O Li Li Li Li O O O O Li Li Li Li O O O O Li Li Li Li O O O O Li Li Li Li O O O O Li Li Li Li O O O O Li Li Li Li O O O O Li Li Li Li O O O O Li Li Li Li O O O O Li Li Li Li O O O O Li Li Li Li O O O O Li Li Li Li O O O O Li Li Li Li O O O O Li Li Li Li O O O O Li Li Li Li O O O O Li Li Li Li O O O O Li Li Li Li O O O O Li Li Li Li O O O O Li Li Li Li O O O O Li Li Li Li O O O O Li Li Li Li O O O O Li Li Li Li O O O O", "substrate_atoms": 99, "positions_from_the_learned_potential_A": [[0.0, 6.03, 7.31], [-2.18, 10.73, 7.31], [-4.36, 9.09, 6.95], [-2.18, 9.26, 9.31], [-4.37, 7.71, 9.35], [-2.18, 6.2, 9.38], [-4.37, 6.18, 11.54], [-2.19, 10.81, 11.53], [-0.0, 9.26, 11.52], [-2.18, 9.27, 13.7], [-0.0, 7.72, 13.7], [-2.18, 6.18, 13.7], [-4.37, 12.36, 15.89], [-2.18, 10.81, 15.89], [-4.37, 9.27, 15.89], [-2.18, 9.27, 18.07], [-4.37, 7.72, 18.07], [-2.18, 6.18, 18.07], [-4.37, 6.18, 20.26], [-2.18, 10.81, 20.26], [-4.37, 9.27, 20.26], [-2.18, 9.27, 22.44], [-4.37, 7.72, 22.44], [-2.18, 6.18, 22.44], [-4.36, 6.21, 24.63], [-2.18, 10.81, 24.59], [-4.38, 9.33, 24.55], [-2.23, 9.23, 26.75], [-4.41, 7.85, 26.72], [-2.26, 6.24, 26.82], [-4.42, 5.92, 29.74], [-2.21, 10.63, 28.73], [-4.35, 9.27, 29.28], [-4.37, 6.03, 7.31], [2.19, 4.55, 7.31], [0.0, 2.91, 6.95], [-6.55, 9.26, 9.31], [-0.0, 1.53, 9.35], [-6.55, 6.2, 9.38], [-4.37, 12.36, 11.54], [2.18, 4.63, 11.53], [-4.37, 9.26, 11.52], [2.18, 3.09, 13.7], [-4.37, 7.72, 13.7], [-6.55, 6.18, 13.7], [0.0, 6.18, 15.89], [2.18, 4.63, 15.89], [0.0, 3.09, 15.89], [2.18, 3.09, 18.07], [0.0, 1.54, 18.07], [-6.55, 6.18, 18.07], [0.0, 0.0, 20.26], [2.18, 4.63, 20.26], [0.0, 3.09, 20.26], [-6.55, 9.27, 22.44], [0.0, 1.54, 22.44], [-6.55, 6.18, 22.44], [-8.73, 6.19, 24.63], [2.17, 4.64, 24.62], [0.0, 3.08, 24.63], [-6.5, 9.3, 26.81], [0.06, 1.53, 26.83], [-6.48, 6.19, 26.75], [-8.19, 6.6, 29.36], [2.15, 4.7, 28.87], [0.06, 3.25, 28.79], [-4.37, 12.21, 7.31], [-2.18, 4.55, 7.31], [0.0, 9.09, 6.95], [-2.18, 3.08, 9.31], [-0.0, 7.71, 9.35], [2.18, 6.2, 9.38], [0.0, 6.18, 11.54], [-2.19, 4.63, 11.53], [-0.0, 3.09, 11.52], [-2.18, 3.09, 13.7], [-0.0, 1.54, 13.7], [2.18, 6.18, 13.7], [-4.37, 6.18, 15.89], [-2.18, 4.63, 15.89], [0.0, 9.27, 15.89], [-2.18, 3.09, 18.07], [0.0, 7.72, 18.07], [2.18, 6.18, 18.07], [0.0, 6.18, 20.26], [-2.18, 4.63, 20.26], [0.0, 9.27, 20.26], [-2.18, 3.09, 22.44], [0.0, 7.72, 22.44], [2.18, 6.18, 22.44], [-0.02, 6.18, 24.63], [-2.19, 4.64, 24.63], [-4.37, 3.09, 24.61], [-2.2, 3.08, 26.75], [-0.03, 7.7, 26.78], [2.2, 6.24, 26.75], [-0.03, 6.29, 29.28], [-2.15, 4.53, 28.77], [-4.32, 3.09, 28.88], [0.23, 4.48, 46.59], [-1.96, 1.39, 46.59], [3.05, 4.8, 46.81], [-6.97, 7.24, 46.8], [-0.02, 1.4, 46.75], [-3.89, 10.64, 46.76], [-4.77, 9.39, 46.76], [0.86, 2.65, 46.76], [-6.32, 9.11, 45.29], [-8.51, 6.03, 45.28], [-3.72, 9.58, 45.22], [-0.2, 2.46, 45.21], [-6.49, 5.98, 45.31], [2.57, 6.06, 45.32], [1.7, 4.82, 45.31], [-5.62, 7.22, 45.31], [0.23, 4.48, 43.65], [-1.96, 1.39, 43.66], [2.8, 4.97, 43.71], [-6.72, 7.07, 43.71], [0.12, 1.3, 43.69], [-4.04, 10.75, 43.7], [-4.91, 9.49, 43.69], [1.0, 2.55, 43.69], [-6.32, 9.11, 42.16], [-8.51, 6.02, 42.16], [-3.78, 9.63, 42.16], [-0.14, 2.42, 42.16], [-6.39, 5.9, 42.16], [2.47, 6.15, 42.16], [1.62, 4.87, 42.16], [-5.54, 7.18, 42.16], [0.23, 4.48, 40.61], [-1.96, 1.39, 40.61], [2.77, 4.99, 40.61], [-6.69, 7.05, 40.61], [0.16, 1.26, 40.61], [-4.08, 10.78, 40.61], [-4.93, 9.5, 40.61], [1.02, 2.54, 40.61], [-6.32, 9.11, 39.06], [-8.51, 6.02, 39.06], [-3.78, 9.63, 39.06], [-0.14, 2.42, 39.06], [-6.39, 5.9, 39.05], [2.47, 6.15, 39.06], [1.62, 4.87, 39.06], [-5.54, 7.18, 39.06], [0.23, 4.48, 37.5], [-1.96, 1.39, 37.5], [2.77, 4.99, 37.5], [-6.69, 7.05, 37.5], [0.16, 1.26, 37.5], [-4.08, 10.78, 37.5], [-4.93, 9.5, 37.5], [1.02, 2.54, 37.5], [-6.32, 9.11, 35.95], [-8.51, 6.02, 35.95], [-3.78, 9.63, 35.95], [-0.14, 2.42, 35.95], [-6.39, 5.9, 35.95], [2.47, 6.15, 35.95], [1.62, 4.87, 35.95], [-5.54, 7.18, 35.95], [0.29, 4.37, 34.31], [2.44, 7.47, 34.47], [2.69, 5.1, 34.14], [-6.7, 7.08, 34.48], [0.2, 1.29, 34.54], [-4.04, 10.72, 34.34], [-4.91, 9.47, 34.38], [1.06, 2.53, 34.53], [-6.43, 9.17, 33.16], [-8.46, 6.15, 33.16], [-3.78, 9.61, 32.79], [-0.53, 2.19, 32.97], [-6.55, 5.89, 32.94], [2.95, 6.61, 32.74], [1.37, 4.49, 32.72], [-5.78, 7.2, 32.81], [-4.24, 7.68, 31.76], [-6.22, 4.79, 31.41], [2.81, 4.98, 31.66], [-6.5, 8.06, 31.08], [3.41, 5.95, 30.03], [-6.32, 6.35, 30.05], [-4.98, 9.37, 31.28], [0.4, 1.98, 30.47], [-4.14, 7.57, 46.59], [-6.33, 4.48, 46.59], [-1.32, 7.89, 46.81], [-2.6, 4.15, 46.8], [-4.39, 4.49, 46.75], [0.48, 7.55, 46.76], [-0.4, 6.31, 46.76], [-3.51, 5.74, 46.76], [-1.96, 6.02, 45.29], [-4.14, 2.94, 45.28], [0.65, 6.49, 45.22], [-4.57, 5.55, 45.21], [-2.12, 2.89, 45.31], [-1.8, 9.15, 45.32], [-2.67, 7.91, 45.31], [-1.25, 4.13, 45.31], [-4.14, 7.57, 43.65], [-6.33, 4.48, 43.66], [-1.56, 8.06, 43.71], [-2.35, 3.98, 43.71], [-4.24, 4.38, 43.69], [0.33, 7.66, 43.7], [-0.54, 6.4, 43.69], [-3.37, 5.64, 43.69], [-1.96, 6.02, 42.16], [-4.14, 2.93, 42.16], [0.59, 6.54, 42.16], [-4.5, 5.51, 42.16], [-2.02, 2.81, 42.16], [-1.89, 9.24, 42.16], [-2.75, 7.96, 42.16], [-1.17, 4.09, 42.16], [-4.14, 7.57, 40.61], [-6.33, 4.48, 40.61], [-1.6, 8.08, 40.61], [-2.32, 3.96, 40.61], [-4.21, 4.35, 40.61], [0.29, 7.69, 40.61], [-0.56, 6.41, 40.61], [-3.35, 5.63, 40.61], [-1.96, 6.02, 39.06], [-4.14, 2.93, 39.06], [0.59, 6.54, 39.06], [-4.5, 5.51, 39.06], [-2.02, 2.81, 39.05], [-1.89, 9.24, 39.06], [-2.75, 7.96, 39.06], [-1.17, 4.09, 39.06], [-4.14, 7.57, 37.5], [-6.33, 4.48, 37.5], [-1.6, 8.08, 37.5], [-2.32, 3.96, 37.5], [-4.21, 4.35, 37.5], [0.29, 7.69, 37.5], [-0.56, 6.41, 37.5], [-3.35, 5.63, 37.5], [-1.96, 6.02, 35.95], [-4.14, 2.93, 35.95], [0.59, 6.54, 35.95], [-4.5, 5.51, 35.95], [-2.02, 2.81, 35.95], [-1.89, 9.24, 35.95], [-2.75, 7.96, 35.95], [-1.17, 4.09, 35.95], [-4.14, 7.63, 34.55], [-6.38, 4.52, 34.5], [-1.56, 8.07, 34.4], [-2.36, 3.92, 34.43], [-4.25, 4.38, 34.39], [0.34, 7.65, 34.26], [-0.54, 6.4, 34.37], [-3.39, 5.65, 34.39], [-1.9, 5.99, 33.12], [0.17, 9.12, 32.89], [1.12, 6.33, 32.87], [-4.69, 5.62, 33.04], [-2.29, 2.96, 32.58], [-1.86, 9.12, 32.61], [-2.68, 7.85, 32.84], [-1.36, 4.12, 32.87], [0.02, 4.33, 31.6], [-1.69, 1.29, 31.12], [-1.79, 7.67, 31.04], [-2.49, 4.34, 31.31], [-4.22, 5.13, 31.33], [0.44, 7.72, 30.33], [-1.19, 5.71, 30.57], [-3.52, 7.46, 30.04]], "relaxed_positions_A": [[0.0, 6.03, 7.31], [-2.18, 10.73, 7.31], [-4.36, 9.09, 6.95], [-2.18, 9.26, 9.31], [-4.37, 7.71, 9.35], [-2.18, 6.2, 9.38], [-4.37, 6.18, 11.54], [-2.19, 10.81, 11.53], [0.0, 9.26, 11.52], [-2.18, 9.27, 13.7], [0.0, 7.72, 13.7], [-2.18, 6.18, 13.7], [-4.37, 12.36, 15.89], [-2.18, 10.81, 15.89], [-4.37, 9.27, 15.89], [-2.18, 9.27, 18.07], [-4.37, 7.72, 18.07], [-2.18, 6.18, 18.07], [-4.37, 6.18, 20.26], [-2.18, 10.81, 20.26], [-4.37, 9.27, 20.26], [-2.18, 9.27, 22.44], [-4.37, 7.72, 22.44], [-2.18, 6.18, 22.44], [-4.36, 6.21, 24.65], [-2.17, 10.81, 24.6], [-4.36, 9.33, 24.57], [-2.19, 9.2, 26.78], [-4.42, 7.81, 26.69], [-2.24, 6.21, 26.82], [-4.45, 5.82, 29.84], [-2.16, 10.53, 28.8], [-4.39, 9.31, 29.3], [-4.37, 6.03, 7.31], [2.19, 4.55, 7.31], [0.0, 2.91, 6.95], [-6.55, 9.26, 9.31], [-0.0, 1.53, 9.35], [-6.55, 6.2, 9.38], [-4.37, 12.36, 11.54], [2.18, 4.63, 11.53], [-4.37, 9.26, 11.52], [2.18, 3.09, 13.7], [-4.37, 7.72, 13.7], [-6.55, 6.18, 13.7], [0.0, 6.18, 15.89], [2.18, 4.63, 15.89], [0.0, 3.09, 15.89], [2.18, 3.09, 18.07], [0.0, 1.54, 18.07], [-6.55, 6.18, 18.07], [0.0, 0.0, 20.26], [2.18, 4.63, 20.26], [0.0, 3.09, 20.26], [-6.55, 9.27, 22.44], [0.0, 1.54, 22.44], [-6.55, 6.18, 22.44], [-8.72, 6.18, 24.63], [2.17, 4.63, 24.62], [-0.01, 3.08, 24.62], [-6.54, 9.25, 26.77], [0.05, 1.53, 26.83], [-6.49, 6.13, 26.8], [-8.1, 6.58, 29.33], [2.17, 4.63, 28.81], [0.02, 3.25, 28.81], [-4.37, 12.21, 7.31], [-2.18, 4.55, 7.31], [0.0, 9.09, 6.95], [-2.18, 3.08, 9.31], [-0.0, 7.71, 9.35], [2.18, 6.2, 9.38], [0.0, 6.18, 11.54], [-2.19, 4.63, 11.53], [0.0, 3.09, 11.52], [-2.18, 3.09, 13.7], [0.0, 1.54, 13.7], [2.18, 6.18, 13.7], [-4.37, 6.18, 15.89], [-2.18, 4.63, 15.89], [0.0, 9.27, 15.89], [-2.18, 3.09, 18.07], [0.0, 7.72, 18.07], [2.18, 6.18, 18.07], [0.0, 6.18, 20.26], [-2.18, 4.63, 20.26], [0.0, 9.27, 20.26], [-2.18, 3.09, 22.44], [0.0, 7.72, 22.44], [2.18, 6.18, 22.44], [-0.03, 6.17, 24.63], [-2.19, 4.64, 24.62], [-4.36, 3.09, 24.61], [-2.2, 3.11, 26.81], [-0.0, 7.7, 26.78], [2.2, 6.26, 26.73], [0.02, 6.32, 29.26], [-2.18, 4.58, 28.85], [-4.25, 3.03, 28.95], [0.15, 4.66, 46.63], [-2.04, 1.57, 46.63], [2.97, 4.98, 46.85], [-7.04, 7.42, 46.84], [-0.1, 1.58, 46.79], [-3.97, 10.82, 46.8], [-4.85, 9.57, 46.8], [0.78, 2.83, 46.8], [-6.4, 9.29, 45.33], [-8.59, 6.21, 45.32], [-3.79, 9.76, 45.26], [-0.28, 2.64, 45.25], [-6.57, 6.16, 45.35], [2.49, 6.24, 45.36], [1.62, 5.0, 45.35], [-5.69, 7.4, 45.35], [0.15, 4.66, 43.69], [-2.04, 1.57, 43.7], [2.72, 5.15, 43.75], [-6.8, 7.25, 43.75], [0.05, 1.48, 43.73], [-4.12, 10.93, 43.74], [-4.99, 9.67, 43.73], [0.92, 2.73, 43.73], [-6.4, 9.29, 42.2], [-8.59, 6.2, 42.2], [-3.86, 9.81, 42.2], [-0.21, 2.6, 42.2], [-6.47, 6.08, 42.2], [2.4, 6.33, 42.2], [1.54, 5.05, 42.2], [-5.62, 7.36, 42.2], [0.15, 4.66, 40.65], [-2.04, 1.57, 40.65], [2.69, 5.17, 40.65], [-6.77, 7.23, 40.65], [0.08, 1.44, 40.65], [-4.16, 10.96, 40.65], [-5.01, 9.68, 40.65], [0.94, 2.72, 40.65], [-6.4, 9.29, 39.1], [-8.59, 6.2, 39.1], [-3.86, 9.81, 39.1], [-0.21, 2.6, 39.1], [-6.47, 6.08, 39.09], [2.4, 6.33, 39.1], [1.54, 5.05, 39.1], [-5.62, 7.36, 39.1], [0.15, 4.66, 37.54], [-2.04, 1.57, 37.54], [2.69, 5.17, 37.54], [-6.77, 7.23, 37.54], [0.08, 1.44, 37.54], [-4.16, 10.96, 37.54], [-5.01, 9.68, 37.54], [0.94, 2.72, 37.54], [-6.4, 9.29, 35.99], [-8.59, 6.2, 35.99], [-3.86, 9.81, 35.99], [-0.21, 2.6, 35.99], [-6.47, 6.08, 35.99], [2.4, 6.33, 35.99], [1.54, 5.05, 35.99], [-5.62, 7.36, 35.99], [0.18, 4.54, 34.24], [2.35, 7.72, 34.39], [2.59, 5.28, 34.13], [-6.8, 7.28, 34.51], [0.1, 1.56, 34.45], [-4.12, 10.88, 34.38], [-5.0, 9.65, 34.41], [1.03, 2.74, 34.61], [-6.55, 9.33, 33.13], [-8.5, 6.28, 33.17], [-3.9, 9.73, 32.8], [-0.64, 2.26, 32.78], [-6.61, 6.01, 33.02], [2.95, 6.69, 32.66], [1.27, 4.67, 32.67], [-5.87, 7.32, 32.85], [-4.34, 7.74, 31.76], [-6.28, 4.82, 31.51], [2.79, 5.02, 31.62], [-6.54, 8.06, 31.08], [3.54, 5.81, 29.95], [-6.35, 6.27, 30.17], [-5.06, 9.41, 31.3], [0.38, 1.94, 30.45], [-4.22, 7.75, 46.63], [-6.41, 4.66, 46.63], [-1.4, 8.07, 46.85], [-2.68, 4.33, 46.84], [-4.47, 4.67, 46.79], [0.4, 7.73, 46.8], [-0.48, 6.49, 46.8], [-3.59, 5.92, 46.8], [-2.03, 6.2, 45.33], [-4.22, 3.12, 45.32], [0.57, 6.67, 45.26], [-4.65, 5.73, 45.25], [-2.2, 3.07, 45.35], [-1.87, 9.33, 45.36], [-2.75, 8.09, 45.35], [-1.33, 4.31, 45.35], [-4.22, 7.75, 43.69], [-6.41, 4.66, 43.7], [-1.64, 8.24, 43.75], [-2.43, 4.16, 43.75], [-4.32, 4.56, 43.73], [0.25, 7.84, 43.74], [-0.62, 6.58, 43.73], [-3.45, 5.82, 43.73], [-2.03, 6.2, 42.2], [-4.22, 3.11, 42.2], [0.51, 6.72, 42.2], [-4.58, 5.69, 42.2], [-2.1, 2.99, 42.2], [-1.97, 9.42, 42.2], [-2.82, 8.14, 42.2], [-1.25, 4.27, 42.2], [-4.22, 7.75, 40.65], [-6.4, 4.66, 40.65], [-1.67, 8.26, 40.65], [-2.4, 4.14, 40.65], [-4.28, 4.53, 40.65], [0.21, 7.87, 40.65], [-0.64, 6.59, 40.65], [-3.43, 5.81, 40.65], [-2.03, 6.2, 39.1], [-4.22, 3.11, 39.1], [0.51, 6.72, 39.1], [-4.58, 5.69, 39.1], [-2.1, 2.99, 39.09], [-1.97, 9.42, 39.1], [-2.82, 8.14, 39.1], [-1.25, 4.27, 39.1], [-4.22, 7.75, 37.54], [-6.4, 4.66, 37.54], [-1.67, 8.26, 37.54], [-2.4, 4.14, 37.54], [-4.28, 4.53, 37.54], [0.21, 7.87, 37.54], [-0.64, 6.59, 37.54], [-3.43, 5.81, 37.54], [-2.03, 6.2, 35.99], [-4.22, 3.11, 35.99], [0.51, 6.72, 35.99], [-4.58, 5.69, 35.99], [-2.1, 2.99, 35.99], [-1.97, 9.42, 35.99], [-2.82, 8.14, 35.99], [-1.25, 4.27, 35.99], [-4.22, 7.79, 34.56], [-6.47, 4.66, 34.52], [-1.65, 8.22, 34.4], [-2.43, 4.12, 34.48], [-4.33, 4.56, 34.49], [0.25, 7.77, 34.24], [-0.65, 6.56, 34.41], [-3.46, 5.81, 34.44], [-1.95, 6.14, 33.04], [0.06, 9.36, 32.99], [1.1, 6.56, 32.64], [-4.76, 5.77, 33.11], [-2.39, 3.07, 32.84], [-1.97, 9.31, 32.72], [-2.76, 8.02, 32.81], [-1.43, 4.24, 32.88], [-0.1, 4.57, 31.56], [-1.58, 1.16, 30.88], [-2.03, 7.77, 30.89], [-2.59, 4.27, 31.37], [-4.25, 5.15, 31.49], [0.9, 7.51, 30.28], [-1.23, 5.98, 30.58], [-3.71, 7.45, 30.02]], "largest_force_eV_per_A": 0.101}, "notes_on_the_results": {"warnings": ["Alone, the slab of TiPtSn has states deep in its gap, as a face that isn't fully reconstructed does. Its bare levels, the dipole and the work may therefore be far from a real surface's, and so may the line-up where the crystals hardly bond.", "The joined cell has rearranged, moving an atom of O in LiO by 2.9 Å, and another search could end elsewhere.", "The crystals have begun to react or mix, and the values include that. These atoms have lost at least half of their shortest bonds to their own crystal, and are bonded to the other: 7 O of LiO (from O to Ti) and 1 O of LiO (from O to Sn)."]}, "run_times": ["structure search with the learned potential PET-MAD and D3 (275 atoms): 1,029 s on 16 vCPUs (AMD EPYC).", "r²SCAN+rVV10 potentials and edges of a bulk crystal in our DFT code, 2 runs (3 to 8 atoms): 4 to 5 s each on 16 vCPUs (AMD EPYC).", "HSE06 band edges of a bulk crystal in our DFT code, 2 runs (3 to 8 atoms): 3 to 8 s each on 16 vCPUs (AMD EPYC).", "r²SCAN+rVV10 relaxation of a slab in our DFT code, 3 runs (99 to 275 atoms): 82 to 2,322 s each on 16 vCPUs (Intel Xeon).", "r²SCAN+rVV10 single point of a slab in our DFT code, 3 runs (99 to 275 atoms): 82 to 721 s each on 16 vCPUs (Intel Xeon)."]}